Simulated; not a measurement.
{"reaction": "MoI4 + SiH4 → Mo(SiH3)I3 + HI", "what": "Silylation in the gas: the SiH3 of SiH4 takes the place of I on Mo, and that leaves with its H.", "about": "One reaction of two uncharged molecules in the gas. The first is a precursor for atomic layer or chemical vapour deposition, a fragment of one or the product of its earlier exchanges, and the other a co-reactant, etchant, by-product or radical that it may meet. Such reactions run where doses overlap, and are only analogues of those on a surface. The reaction was listed by rule, so the same pair may react faster in another way, and its molecules may never have been made. Each is taken as a monomer, though some, such as BH3 and many of Al's, dimerise. Formulas show which atoms are joined, and no multiple bonds.", "method": {"program": "PySCF 2.15.1, in Gaussian basis sets with density fitting. Elements beyond Kr have scalar-relativistic core potentials, and lighter ones no relativity.", "search": "The learned potential OrbMol-v2 searched each molecule's shapes, conformers and spins. It sought the path from random guesses with the bonds half made, and by drawing the free molecules together, and followed each saddle down on both sides. Isomers of one complex are taken to interconvert freely.", "structures": "The lowest few forms of each molecule and the lowest path's saddles were relaxed in ωB97X-D3(BJ), in def2-TZVP with def2-SVP on C and H. So were that path's intermediates, and the reactants' complex and the deepest one where the potential binds them by over 34 kJ/mol, in one whole spin. That functional also gave the harmonic vibrations (by finite differences), the dipoles, the Mayer bond orders and the Hirshfeld charges, whose free atoms are spherical, spin-restricted Hartree–Fock ones.", "energies": "Single points on those structures in def2-TZVPD, with no counterpoise correction. ωB97M-V is the main method, and each molecule has the spin that is lowest in it. Open shells are unrestricted, and so is a singlet saddle, pair's complex or molecule with a partly filled d shell, where ωB97X-D3(BJ) finds that lower. Those states were tested for stability only in that functional, from which the others start. The d⁰ molecules of Cr, Ru and Os were tested too, unless a doubt says otherwise, but are taken as open shells only where all four functionals prefer that by 8 kJ/mol or more, since exact exchange favours it. Other singlet molecules are restricted and untested. r²SCAN has no exact exchange, and usually puts barriers too low. Spin–orbit coupling is left out, but for the levels of free O, OH and halogen atoms, which are from separate first-order PBE0 runs in our DFT code.", "CCSD(T)": "On restricted Hartree–Fock orbitals with a frozen core, in def2-TZVPP, plus MP2's change on going to def2-QZVPP. It isn't extrapolated to a complete basis. Transition metals' outer s and p shells, and the d shells of Ga to Br and In to I, are correlated in these valence bases with no counterpoise correction, which overbinds their saddles and complexes (by up to 26 kJ/mol, or 39%, in a few tests in MP2).", "thermal_terms": "Ideal gases at 1 bar, of rigid rotors with unscaled harmonic vibrations, each in one conformer. The entropy of modes under about 100 cm⁻¹ is damped by Grimme's formula. All the methods share these terms.", "rates": "Transition-state theory from the free reactants over each saddle, with Eckart's tunnelling. That is in series with their meeting, as hard spheres 5 Å across, and with the products' parting, by detailed balance with such a meeting (or for a single product, with its falling apart at kT/h). They're forward rates, in the limit of high pressure, with any complex in a steady state. An error of 10 kJ/mol changes one eightfold at 300 °C. The shared entropies' error can be tenfold too, and isn't in the spread."}, "known_errors": ["Against measurements on small molecules, ωB97M-V missed three of our five marks. Its reaction enthalpies are off by 7 kJ/mol on average (8%) in 27 cases with no transition metal, which passed, and by 20 (24%) in 14 with one, which missed. Its 16 rates of abstraction are off threefold on average, which passed. Its 12 other rates are off twentyfold, and their changes between like cases by 106%, which missed. The worst are its only two of transition metals: Ti(NMe2)4 with NH3 is ten million times too slow, for no known reason, and Fe(CO)4 with H2, which changes spin, 20,000 times too fast. Its 20 activation energies are off by 7 kJ/mol (42%), which missed. In that order CCSD(T), which lacks that Ti case, is off by 6%, 16%, elevenfold, eightfold and 21%. Four more cases have no calculated rate. Nearly all the rates are of silanes and germanes, and none is of Mo, W, Ru, Rh or Ir, nor of an exchange between centres, a silylation, an addition to an oxo or a transfer of O.", "In 47 random cases with a rate, most of them small, a separate search from other random starts gave one over ten times higher in 1 (2%), by 300,000 times, and over ten times lower in 2.", "DFT refines only the potential's lowest saddle for a stage, unless that fails. "], "molecules": {"MoI4": {"spin": "triplet", "other_spins_over_it_kJ_mol": {"singlet, as one determinant that mixes spins (⟨S²⟩ is 1.01 in ωB97M-V), so the pure spin's gap can be twice this": {"ωB97M-V": 33.4, "PW6B95-D3(BJ)": 30.6, "PBE0-D3(BJ)": 33.5, "r²SCAN-D4": 39.8}}, "reacting_bonds": ["Mo–I 2.53 Å, order 1.28"], "charges_e": ["Mo +0.34"], "dipole_D": 0.0, "symmetry_number": 12}, "SiH4": {"spin": "singlet", "reacting_bonds": ["H–Si 1.48 Å, order 0.96"], "dipole_D": 0.0, "symmetry_number": 12}, "Mo(SiH3)I3": {"spin": "triplet", "other_spins_over_it_kJ_mol": {"singlet, as one determinant that mixes spins (⟨S²⟩ is 1.01 in ωB97M-V), so the pure spin's gap can be twice this": {"ωB97M-V": 38.0, "PW6B95-D3(BJ)": 31.9, "PBE0-D3(BJ)": 34.5, "r²SCAN-D4": 37.0}}, "reacting_bonds": ["Mo–Si 2.46 Å, order 1.02"], "charges_e": ["Mo +0.30"], "dipole_D": 0.75, "symmetry_number": 3}, "HI": {"spin": "singlet", "reacting_bonds": ["H–I 1.61 Å, order 0.99"], "dipole_D": 0.51, "symmetry_number": 1}}, "reaction_enthalpy_at_298_K_kJ_mol": {"ωB97M-V": 91.5, "PW6B95-D3(BJ)": 105.5, "PBE0-D3(BJ)": 98.0, "r²SCAN-D4": 108.7, "CCSD(T)": 99.9, "range": "17.2 kJ/mol, 17% of their mean size", "signs": "agree"}, "of_which_zero_point_kJ_mol": -3.8, "reaction_entropy_at_298_K_J_mol_K": 21.0, "ωB97M-V_reaction_free_energy_at_1_bar_kJ_mol": {"100 °C": 83.5, "200 °C": 80.9, "300 °C": 78.2, "400 °C": 75.2}, "paths": [{"whole_spin": "triplet", "tries": 216, "path": "The lowest found. A lower one may exist.", "stages": [{"saddle_between": "the reactants' complex and the products' complex, by descents in DFT", "imaginary_mode_cm-1": "513i", "enthalpy_over_the_free_reactants_at_298_K_kJ_mol": {"ωB97M-V": 123.3, "PW6B95-D3(BJ)": 122.0, "PBE0-D3(BJ)": 113.2, "r²SCAN-D4": 133.1, "range": "19.9 kJ/mol, 16% of their mean size", "signs": "agree"}, "of_which_zero_point_kJ_mol": -3.6, "entropy_at_298_K_J_mol_K": -115.3, "parting": ["Mo–I 2.96 Å, order 0.50", "H–Si 2.31 Å, order 0.06"], "forming": ["Mo–Si 2.54 Å, order 0.93", "H–I 1.65 Å, order 0.78"], "charge_on_the_first_reactants_atoms_e": 0.02, "spin_on_them": 1.99, "structure_Å": "Mo 0.00 0.00 0.00; I 0.24 2.35 1.78; I -0.32 -2.21 -1.25; I 2.56 0.08 -0.09; I -1.84 1.35 -1.18; Si -0.89 -1.39 1.92; H -2.25 -1.87 1.60; H 0.04 -2.53 2.17; H -0.29 0.83 2.13; H -0.99 -0.63 3.21"}], "lowest_complexes_found": [{"what": "the reactants' complex", "enthalpy_over_the_free_reactants_at_298_K_kJ_mol": {"ωB97M-V": -4.8, "PW6B95-D3(BJ)": -8.9, "PBE0-D3(BJ)": -6.9, "r²SCAN-D4": -0.7, "range": "8.2 kJ/mol, of values near zero", "signs": "too near zero to tell"}, "entropy_at_298_K_J_mol_K": -90.9, "parting": ["Mo–I 2.53 Å, order 1.28", "H–Si 1.48 Å, order 0.94"], "forming": ["Mo–Si 4.41 Å, order 0.00", "H–I 3.48 Å, order 0.00"], "charge_on_the_first_reactants_atoms_e": 0.06, "spin_on_them": 2.0}]}], "rates": {"°C": [100, 200, 300, 400], "log10_rate_constant_cm3_per_molecule_and_s": {"ωB97M-V": [-29.7, -25.9, -23.4, -21.6], "PW6B95-D3(BJ)": [-29.5, -25.7, -23.2, -21.5], "PBE0-D3(BJ)": [-28.3, -24.8, -22.4, -20.8], "r²SCAN-D4": [-31.0, -27.0, -24.3, -22.3], "range": [2.7, 2.2, 1.9, 1.5]}, "ωB97M-V_log10_chance_per_collision": [-20.3, -16.5, -14.0, -12.3], "ωB97M-V_limited_at_300_°C_by": "a saddle", "ωB97M-V_tunnelling_factor_at_the_highest_saddle": [1.2, 1.1, 1.1, 1.1]}, "run_times": ["search over shapes, conformers and spins, with the learned potential OrbMol-v2, 4 runs (2 to 8 atoms): 7 to 22 s each on 4 vCPUs (AMD EPYC, Intel Xeon).", "ωB97X-D3(BJ) relaxations and vibrations, and single points in four functionals, in PySCF, 2 runs (5 to 8 atoms): 6,103 to 7,653 s each on 16 vCPUs (AMD EPYC).", "ωB97X-D3(BJ) relaxations and vibrations, and single points in four functionals, in PySCF, 2 runs (2 to 5 atoms): 11 to 24 s each on 4 vCPUs (AMD EPYC).", "search for a reaction's path, with the learned potential OrbMol-v2, 2 runs (10 atoms): 228 to 640 s each on 16 vCPUs (AMD EPYC).", "ωB97X-D3(BJ) saddle search and vibrations, and single points in four functionals, in PySCF (10 atoms): 13,543 s on 8 vCPUs (AMD EPYC).", "ωB97X-D3(BJ) relaxation of a complex, its vibrations, and single points in four functionals, in PySCF (10 atoms): 2,659 s on 8 vCPUs (AMD EPYC).", "CCSD(T) in a triple-zeta basis, and MP2 in that and a quadruple-zeta one, in PySCF, 2 runs (5 to 8 atoms): 5,067 to 6,085 s each on 32 vCPUs (AMD EPYC).", "CCSD(T) in a triple-zeta basis, and MP2 in that and a quadruple-zeta one, in PySCF, 2 runs (2 to 5 atoms): 5 to 38 s each on 4 vCPUs (AMD EPYC)."]}